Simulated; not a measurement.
{"formula": "Fr2RbScCl6", "space_group": "Fm-3m", "property": "orbital make-up of the electronic states", "method": {"name": "r²SCAN+rVV10, with Löwdin's projections of the states", "program": "our DFT code", "known_error": "In our tests on 61 crystals, our DFT code and VASP agreed within 0.05 eV on a centre and 1 point on a share nine times in ten, but another choice of orbitals often changes a share by 10 to 60% of itself, and typically moves a centre by 0.1 eV, or by 0.3 for an early metal's d and 0.7 for a metal's p."}, "notes": ["Our DFT code projects the states on free atoms' orbitals, made orthogonal by Löwdin's method, and our own script averages over energy, so counts and shares are approximate.", "A shell's centre is the mean energy of the middle 80% of its filled states, over all its element's atoms, and its marks are the means around their 10% and 90% points. Its count includes its share of the bonds, so a formally empty shell has one too.", "Energies are from the valence-band top, and states are counted down to −17 eV. A shell may have gaps between its marks, so its centre is a mean and needn't be a level. Weight in a distant band can pull a mark far out, and the centre too.", "The shares of the highest filled and the lowest empty state are means over any states that are degenerate with them. Those within 0.3 eV can differ, since a flatter band nearby can outweigh that state.", "The rest of the states lies in shells that aren't named, such as most elements' outer s, or in no orbital, as between the atoms. Most metals' empty p shells aren't projected on, so their neighbours' counts and shares take in part of that weight.", "The d shell of Sc is wide enough to take in part of the neighbours' states, so its weight in the filled states can be too high.", "These states are calculated without spin–orbit coupling, which would split Rb 4p.", "The remaining notes are on the crystal's structure and ground state.", "Nearly all the compounds of Fr from which the hull is built are copies of like elements' compounds, so a missing competing phase is likelier than usual.", "The gap of a halide in r²SCAN+rVV10 is typically 25 to 35% too narrow, by our tests."], "values": {"filled_shells": {"Rb 4p": {"electrons_per_atom": 6.0, "centre_eV": -8.2, "lower_mark_eV": -8.2, "upper_mark_eV": -8.0}, "Sc 3d": {"electrons_per_atom": 1.5, "centre_eV": null, "lower_mark_eV": null, "upper_mark_eV": -1.4}, "Cl 3p": {"electrons_per_atom": 5.6, "centre_eV": -0.98, "lower_mark_eV": -1.9, "upper_mark_eV": -0.2}}, "shares_within_0.3_eV_of_the_valence_band_top_percent": {"Cl 3p": 99, "the rest": 1}, "shares_within_0.3_eV_of_the_conduction_band_bottom_percent": {"Sc 3d": 85, "Cl 3p": 9, "the rest": 6}, "shares_of_the_highest_filled_state_percent": {"Cl 3p": 100}, "shares_of_the_lowest_empty_state_percent": {"Sc 3d": 84, "Cl 3p": 5, "the rest": 12}}, "structure": {"cell": {"a": 11.061}, "sites": [["Fr", "8c", 0.25, 0.25, 0.25], ["Rb", "4a", 0, 0, 0], ["Sc", "4b", 0.5, 0.5, 0.5], ["Cl", "24e", 0.276, 0, 0]], "relaxed_in": "r²SCAN+rVV10", "starting_structure": "a guess, made by putting other elements into another crystal's structure, with its cell estimated from like compounds, by learned potentials and a fit to DFT's volumes"}, "ground_state": {"method": "r²SCAN+rVV10", "program": "our DFT code", "energy_above_hull_meV_per_atom": 6, "magnetic_order": "none"}, "notes_on_the_results": {"notes": ["Part of Sc 3d lies far down, among the s bands, which pull its lower mark down to −10.7 eV, and can pull its centre too, which comes out at −2.20 eV, so neither is given as a value.", "The highest energy at which Rb 4p holds most of the states is −8.18 eV, and the next band begins 3.05 eV above that."]}, "run_times": {"this_property": ["Our DFT code, r²SCAN+rVV10 single point with density of states (10 atoms, 4×4×4 k-mesh, 9×9×9 k-mesh for the density of states): 14 s on 16 vCPUs (Intel Xeon)."]}}